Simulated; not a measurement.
{"reaction": "RuO4 + Si2H6 → RuO3(SiH3O)(SiH3)", "what": "Addition in the gas: the Si–SiH3 bond of Si2H6 adds across Ru=O, with SiH3 going to Ru.", "about": "One reaction of two uncharged molecules in the gas. The first is a precursor for atomic layer or chemical vapour deposition, a fragment of one or the product of its earlier exchanges, and the other a co-reactant, etchant, by-product or radical that it may meet. Such reactions run where doses overlap, and are only analogues of those on a surface. The reaction was listed by rule, so the same pair may react faster in another way, and its molecules may never have been made. Each is taken as a monomer, though some, such as BH3 and many of Al's, dimerise. Formulas show which atoms are joined, and no multiple bonds.", "method": {"program": "PySCF 2.15.1, in Gaussian basis sets with density fitting. Elements beyond Kr have scalar-relativistic core potentials, and lighter ones no relativity.", "search": "The learned potential OrbMol-v2 searched each molecule's shapes, conformers and spins. It sought the path from random guesses with the bonds half made, and by drawing the free molecules together, and followed each saddle down on both sides. Isomers of one complex are taken to interconvert freely.", "structures": "The lowest few forms of each molecule and the lowest path's saddles were relaxed in ωB97X-D3(BJ), in def2-TZVP with def2-SVP on C and H. So were that path's intermediates, and the reactants' complex and the deepest one where the potential binds them by over 34 kJ/mol, in one whole spin. That functional also gave the harmonic vibrations (by finite differences), the dipoles, the Mayer bond orders and the Hirshfeld charges, whose free atoms are spherical, spin-restricted Hartree–Fock ones."}, "no_result": "No minimum was found in which RuO3(SiH3O)(SiH3) stays as it's written. In ωB97X-D3(BJ) its one start relaxed to a form in which a new O–Si bond has formed. So no path was sought.", "run_times": ["search over shapes, conformers and spins, with the learned potential OrbMol-v2, 3 runs (5 to 13 atoms): 16 to 32 s each on 4 vCPUs (AMD EPYC, Intel Xeon).", "ωB97X-D3(BJ) relaxations and vibrations, and single points in four functionals, in PySCF, 3 runs (5 to 13 atoms): 175 to 1,691 s each on 8 vCPUs (AMD EPYC, Intel Xeon).", "ωB97X-D3(BJ) relaxations and vibrations, and single points in four functionals, in PySCF (8 atoms): 60 s on 4 vCPUs (AMD EPYC)."]}